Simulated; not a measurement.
{"formula": "MgInCr4Se8", "space_group": "F-43m", "property": "plasma frequency and Fermi velocity", "method": {"name": "r²SCAN", "program": "The DFT code and BoltzTraP2 26.3.1", "known_error": "In our tests on 28 metals, its plasma frequencies missed the measured ones by 13% in the median and were mostly too high, most of all in the magnets Fe and FeSn, at 1.7 and 2.6 times the measured."}, "notes": ["BoltzTraP2 interpolated the bands from 35 irreducible k-points. The sums over the Fermi surface are at 300 K, without spin–orbit coupling. The plasma frequency is Drude's, unscreened. All electrons are taken to have one mean free path λ, which isn't calculated. Correlations that make electrons heavier are left out.", "These are the figures of the magnetic order that is given, and can change much with that order.", "The remaining notes are on the crystal's structure and ground state.", "Without a U, r²SCAN can turn an insulating sulfide or selenide with moments into a metal, as r²SCAN did GaV₄S₈ in our tests, though most such metals had no gap in HSE06 either.", "r²SCAN can give a metal moments that are too large, or that the real one lacks, and can choose the wrong order."], "values": {"plasma_frequency_eV": 1.67, "rms_fermi_velocity_1e5_m_per_s": 2.2, "resistivity_times_mean_free_path_1e-16_ohm_m2": 45.6, "spin_polarisation_of_current_percent": 44}, "structure": {"cell": {"a": 10.819}, "sites": [["Mg", "4a", 0, 0, 0], ["In", "4c", 0.25, 0.25, 0.25], ["Cr", "16e", 0.6277, 0.6277, 0.6277], ["Se", "16e", 0.3897, 0.3897, 0.3897], ["Se", "16e", 0.8633, 0.8633, 0.8633]], "relaxed_in": "r²SCAN", "starting_structure": "a guess, made by putting other elements into another crystal's structure, and relaxing or resizing it with learned potentials"}, "ground_state": {"method": "r²SCAN", "program": "dft", "energy_above_hull_meV_per_atom": 12, "magnetic_order": "ferromagnetic"}, "notes_on_the_results": {"notes": ["The mean plasma frequency is 1.42 eV for the majority spin and 0.88 eV for the minority spin, which add in squares. In these sums the two spins have 0.48 and 0.02 states per eV and atom, with root-mean-square velocities of 1.91 and 5.97 × 10⁵ m/s. With one relaxation time, the current's spin polarisation is 44%, in favour of the majority spin.", "The remaining notes are on the crystal's structure and ground state.", "The ground state's Fermi level lies about 0.8 eV above a gap of about 0.6 eV, with 1 electron between them for every 14 atoms."]}, "run_times": {"this_property": ["r²SCAN single point with band energies, 3 runs (14 atoms, 8×8×8 k-mesh, spin-polarised): from 43 s (bands at 35 k-points) to 4.0 min (bands at 320 k-points) on 16 vCPUs (AMD EPYC), summing to 5.5 min.", "BoltzTraP2, band interpolation and Boltzmann transport, 2 runs (14 atoms, 6 bands): 3 s (16 irreducible k-points) and 3 s (35 irreducible k-points) on 4 vCPUs (Intel Xeon).", "Together these used 88 vCPU-minutes."]}}